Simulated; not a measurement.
{"property": "how strain changes a point defect's energies", "host": "β-Ga2O3", "formula": "Ga2O3", "defect": "Na on a site of Ga", "symbol": "Na_Ga", "method": "Plane-wave PAW DFT, in a supercell of 170 sites with one k-point away from Γ, Gaussian smearing of 0.01 eV and no symmetry, at 0 K and without vibrations, dispersion or spin–orbit coupling. Each charge starts from its own lowest site, structure and spin, which a search of many sites, rebonded shapes and random moves had found in r²SCAN and HSE06, without strain. HSE06 relaxed the atoms to 0.005 eV/Å without strain, and to 0.01 at each strain of the series. DD-r²SCAN, r²SCAN and HSEsol each moved the atoms again, without strain. Each method has its own lattice and elastic constants, and its cutoff's middle is 510 eV in HSE06, 570 eV in DD-r²SCAN, 570 eV in r²SCAN and 570 eV in HSEsol. DD-r²SCAN is a dielectric-dependent global hybrid on r²SCAN, whose 26.5% of exact exchange is the inverse of r²SCAN's optical permittivity. G₀W₀ gives only the slope of the host's gap, on r²SCAN's orbitals and lattice and among 4×2×2 k-points, and warned that its gap or screening isn't converged. Each relaxed cell was searched for lower electronic states, with an open shell's net spin held. A strained one starts from the unstrained structure and magnetic order, so another form may come lower under strain. Dipoles come from the stress less the perfect supercell's, averaged over the defect's own symmetry. Charged formation energies have Kumagai and Oba's correction, with r²SCAN's static permittivity and its slope in the strain. Their dipoles take the band edge's own slope, in place of the program's estimated offset.", "known_error": "Against measurements, and as a share of their mean size, HSE06 missed the volumes of 12 dopants in Si, Ge, GaAs and diamond by 20% on average, the pressure shifts of 16 levels in Si, Ge, GaAs and InP by 19%, and the traceless dipoles of 6 defects in Si and diamond by 26%, with every clear sign right. Most of those levels' shifts are largely the band's own. No other host was checked, and so no oxide or nitride.", "definitions": "Strain and stress are positive in tension. The conventional cell's a lies along x and its b in the plane of x and y, and tensors are listed as xx, yy, zz, yz, xz and xy. The elastic dipole is minus the formation energy's slope in the strain, with the atoms' chemical potentials fixed. The relaxation volume is that energy's slope in the pressure, where 1 Å³ is 6.24 meV/GPa. It's the crystal's change of volume at a fixed number of sites. An atom's listed neighbours are only its nearest, and may leave out bonds that are over about a tenth longer. A charged defect's values depend on where its electrons go, and have the Fermi level tied to the valence band's top unless they name the conduction band. Where a strain splits either edge, dipoles and slopes take its mean, while the series takes the highest valence state and the lowest conduction one. Under biaxial strain the crystal is a film on the named plane with a free face, and under uniaxial stress a bar along the named direction with free sides, both by linear elasticity. The values hold only for the printed form and its copies under the host's symmetry. Any form on an unlike site or along an unlike bond wasn't strained, though it can lie close in energy and have slopes of the other sign.", "notes": ["By the search it can also take the charge +1 and +2, at which it wasn't strained.", "All the methods share a supercell and k-point that needn't have the host's symmetry. Where an unpaired electron has nearly equal orbitals to choose from, that can pick one or turn the dipole.", "r²SCAN has no value for the charge -1, since its spin was shared out differently."], "host_crystal": {"space_group": "C2/m", "a_b_c_Å": {"HSE06": [12.279, 3.042, 5.808], "DD-r²SCAN": [12.163, 3.017, 5.77], "r²SCAN": [12.256, 3.04, 5.809], "HSEsol": [12.166, 3.019, 5.764]}, "β_in_HSE06_degrees": 103.8, "volume_per_atom_Å3": {"HSE06": 10.53, "DD-r²SCAN": 10.28, "r²SCAN": 10.51, "HSEsol": 10.28}, "bulk_modulus_GPa": {"HSE06": 181, "DD-r²SCAN": 197, "r²SCAN": 181, "HSEsol": 190}, "elastic_constants_in_HSE06_GPa": {"C11": 246, "C12": 127, "C13": 135, "C15": -19, "C22": 357, "C23": 81, "C25": 14, "C33": 358, "C35": 8, "C44": 52, "C46": 18, "C55": 76, "C66": 99}, "band_gap_eV": {"HSE06": 4.19, "DD-r²SCAN": 5.74, "r²SCAN": 3.02, "HSEsol": 4.31}, "gap_under_pressure_meV_per_GPa": {"HSE06": 46.3, "DD-r²SCAN": 44.7, "r²SCAN": 45.0, "HSEsol": 44.4, "G₀W₀": 53.8}, "dipole_to_add_per_unit_charge_for_the_conduction_band_in_HSE06_eV": [8.4, 7.8, 9.0, 0.0, -0.6, 0.0]}, "states": [{"charge": 0, "net_spin_μB": 0, "structure_in_HSE06": {"point_group_within_0.1_Å": "1", "in_words": "One Na has 5 O at 2.12 to 2.32 Å and 1 Ga at 3.02 Å, and lies on a site of Ga, which in the perfect crystal has 6 neighbours at a mean 2.00 Å. The host's other largest moves are O by 0.87 Å, O by 0.82 Å and O by 0.33 Å.", "nearest_atoms_Å": ["Na 0.00 0.00 0.00", "O -2.09 -0.01 -0.33", "O 0.51 1.76 -1.20", "O 2.01 -0.01 0.89", "O -0.19 -1.69 1.51", "O -0.18 1.72 1.54", "O 0.91 -1.96 -1.48", "Ga -0.03 3.02 0.06", "O 2.16 -2.57 -1.94"]}, "Bader_charges_and_volumes_in_HSE06": "Na +0.86 e and 7.1 Å³; the perfect host's Ga +2.01 e and 7.7 Å³; the perfect host's O -1.34 e and 12.4 Å³", "elastic_dipole_eV": {"HSE06": [4.9, 14.9, 12.6, -0.9, 1.6, 3.2], "DD-r²SCAN": [4.7, 15.4, 12.4, -1.0, 1.8, 3.3], "r²SCAN": [4.6, 14.3, 11.3, -1.1, 1.7, 3.2], "HSEsol": [4.7, 14.8, 11.7, -1.0, 1.6, 3.2]}, "relaxation_volume_Å3": {"HSE06": 8.8, "DD-r²SCAN": 8.1, "r²SCAN": 8.2, "HSEsol": 8.0}, "slopes_of_the_formation_energy": {"meV_per_%_of_biaxial_strain": {"(0 0 1)": {"HSE06": -124, "DD-r²SCAN": -126, "r²SCAN": -120, "HSEsol": -122}}, "meV_per_%_of_strain_under_uniaxial_stress": {"[1 0 0]": {"HSE06": 29, "DD-r²SCAN": 31, "r²SCAN": 27, "HSEsol": 28}}}}, {"charge": -1, "net_spin_μB": 1, "structure_in_HSE06": {"point_group_within_0.04_Å": "1", "in_words": "One Na has 6 O at 2.12 to 2.29 Å and 2 Ga at 2.98 to 3.05 Å, and lies on a site of Ga, which in the perfect crystal has 6 neighbours at a mean 2.00 Å. The host's other largest moves are O by 0.31 Å and O by 0.30 Å. The largest moments, in μB, are 0.83 on O.", "nearest_atoms_Å": ["Na 0.00 0.00 0.00", "O -2.07 -0.06 -0.43", "O 0.51 1.71 -1.27", "O 2.04 -0.05 0.81", "O -0.14 1.69 1.48", "O -0.15 -1.76 1.45", "O 0.43 -1.79 -1.33", "Ga 0.00 2.98 -0.02", "Ga 1.70 1.47 2.06"]}, "Bader_charges_and_volumes_in_HSE06": "Na +0.86 e and 6.7 Å³", "elastic_dipole_eV": {"HSE06": [10.1, 12.1, 10.2, -0.5, 1.5, 1.0], "DD-r²SCAN": [10.4, 12.6, 10.6, -0.5, 1.5, 1.1], "HSEsol": [9.2, 11.7, 9.5, -0.6, 1.6, 1.4]}, "relaxation_volume_Å3": {"HSE06": 9.5, "DD-r²SCAN": 9.0, "HSEsol": 8.5}, "relaxation_volume_with_the_Fermi_level_at_the_conduction_band_Å3": {"HSE06": 2.1, "DD-r²SCAN": 1.9, "HSEsol": 1.4}, "slopes_of_the_formation_energy": {"meV_per_%_of_biaxial_strain": {"(0 0 1)": {"HSE06": -162, "DD-r²SCAN": -165, "HSEsol": -151}}, "meV_per_%_of_strain_under_uniaxial_stress": {"[1 0 0]": {"HSE06": -38, "DD-r²SCAN": -38, "HSEsol": -33}}}}, {"charge": -2, "net_spin_μB": 0, "structure_in_HSE06": {"point_group_within_0.1_Å": "m", "in_words": "One Na has 6 O at 2.12 to 2.31 Å and 2 Ga at 3.02 Å, and lies on a site of Ga, which in the perfect crystal has 6 neighbours at a mean 2.00 Å. The host's other largest moves are O by 0.32 Å and O by 0.32 Å.", "nearest_atoms_Å": ["Na 0.00 0.00 0.00", "O -2.10 0.00 -0.35", "O 0.52 1.75 -1.23", "O 0.52 -1.76 -1.23", "O 2.04 0.00 0.87", "O -0.14 -1.72 1.53", "O -0.14 1.72 1.52", "Ga 0.00 -3.02 0.03", "Ga 0.00 3.02 0.02"]}, "Bader_charges_and_volumes_in_HSE06": "Na +0.86 e and 6.7 Å³", "elastic_dipole_eV": {"HSE06": [10.2, 12.2, 10.5, 0.0, -0.3, 0.0], "DD-r²SCAN": [10.0, 12.5, 10.9, 0.0, -0.6, 0.0], "r²SCAN": [10.1, 12.0, 10.0, 0.0, -0.2, 0.0], "HSEsol": [9.8, 12.1, 10.4, 0.0, -0.4, 0.0]}, "relaxation_volume_Å3": {"HSE06": 9.6, "DD-r²SCAN": 8.9, "r²SCAN": 9.4, "HSEsol": 8.9}, "relaxation_volume_with_the_Fermi_level_at_the_conduction_band_Å3": {"HSE06": -5.2, "DD-r²SCAN": -5.4, "r²SCAN": -5.1, "HSEsol": -5.3}, "slopes_of_the_formation_energy": {"meV_per_%_of_biaxial_strain": {"(0 0 1)": {"HSE06": -160, "DD-r²SCAN": -155, "r²SCAN": -157, "HSEsol": -151}}, "meV_per_%_of_strain_under_uniaxial_stress": {"[1 0 0]": {"HSE06": -31, "DD-r²SCAN": -27, "r²SCAN": -32, "HSEsol": -28}}}}], "levels": [{"transition": "(0/-1)", "above_the_valence_band_eV": {"HSE06": 1.35, "DD-r²SCAN": 1.71, "HSEsol": 1.46}, "growth_of_its_distance_from_the_valence_band_meV_per_GPa": {"HSE06": 4, "DD-r²SCAN": 6, "HSEsol": 3}, "growth_of_its_distance_from_the_conduction_band_meV_per_GPa": {"HSE06": 42, "DD-r²SCAN": 39, "HSEsol": 41}}, {"transition": "(-1/-2)", "above_the_valence_band_eV": {"HSE06": 1.42, "DD-r²SCAN": 2.22, "HSEsol": 1.35}, "growth_of_its_distance_from_the_valence_band_meV_per_GPa": {"HSE06": 1, "DD-r²SCAN": -1, "HSEsol": 3}, "growth_of_its_distance_from_the_conduction_band_meV_per_GPa": {"HSE06": 46, "DD-r²SCAN": 45, "HSEsol": 42}}], "agreement_of_the_methods": "Each of the defect's volumes and slopes has 3 to 4 methods. Of the 14 that aren't close to zero, they agree on every sign, and their range is a median 9% of the largest size. They agree on the order of the charges' volumes.", "series_in_HSE06": {"hydrostatic_pressure": {"volume_change_%": [-1.5, 0.0, 1.5], "pressure_GPa": [2.8, 0.0, -2.63], "band_gap_eV": [4.316, 4.19, 4.065], "charge_0": {"change_in_formation_energy_meV": [145, 0, -154], "mean_distance_from_Na_to_its_5_nearest_O_Å": [2.205, 2.22, 2.234]}, "charge_-1": {"change_in_formation_energy_meV": [157, 0, -165], "mean_distance_from_Na_to_its_6_nearest_O_Å": [2.204, 2.219, 2.234]}, "charge_-2": {"change_in_formation_energy_meV": [160, 0, -165], "mean_distance_from_Na_to_its_6_nearest_O_Å": [2.211, 2.228, 2.244]}, "(0/-1)_above_the_valence_band_eV": [1.366, 1.354, 1.343], "(-1/-2)_above_the_valence_band_eV": [1.425, 1.422, 1.422]}, "biaxial_strain_on_(0 0 1)": {"strain_%": [-2.0, -1.0, 0.0, 1.0, 2.0], "stress_GPa": [-7.17, -3.62, 0.0, 3.62, 7.17], "volume_change_per_unit_strain": 1.39, "band_gap_eV": [4.386, 4.293, 4.19, 4.038, 3.861], "rise_of_the_valence_top_beyond_its_mean_slope_meV": [-2, -1, 0, 41, 98], "charge_0": {"change_in_formation_energy_meV": [228, 119, 0, -130, -274], "mean_distance_from_Na_to_its_5_nearest_O_Å": [2.187, 2.203, 2.22, 2.236, 2.254]}, "charge_-1": {"change_in_formation_energy_meV": [292, 154, 0, -211, -454], "mean_distance_from_Na_to_its_6_nearest_O_Å": [2.189, 2.203, 2.219, 2.236, 2.254]}, "charge_-2": {"change_in_formation_energy_meV": [274, 150, 0, -252, -552], "mean_distance_from_Na_to_its_6_nearest_O_Å": [2.194, 2.21, 2.228, 2.246, 2.265]}, "(0/-1)_above_the_valence_band_eV": [1.417, 1.389, 1.354, 1.273, 1.174], "(-1/-2)_above_the_valence_band_eV": [1.404, 1.417, 1.422, 1.381, 1.324], "notes": ["At -2%, the two levels of the charge -1 are in reverse order, so it isn't stable at any Fermi level there."]}, "uniaxial_stress_along_[1 0 0]": {"strain_%": [-1.0, 0.0, 1.0], "stress_GPa": [-1.6, 0.0, 1.59], "volume_change_per_unit_strain": 0.39, "band_gap_eV": [4.221, 4.19, 4.157], "charge_0": {"change_in_formation_energy_meV": [-29, 0, 30], "mean_distance_from_Na_to_its_5_nearest_O_Å": [2.214, 2.22, 2.224]}, "charge_-1": {"change_in_formation_energy_meV": [37, 0, -41], "mean_distance_from_Na_to_its_6_nearest_O_Å": [2.217, 2.219, 2.221]}, "charge_-2": {"change_in_formation_energy_meV": [28, 0, -36], "mean_distance_from_Na_to_its_6_nearest_O_Å": [2.225, 2.228, 2.231]}, "(0/-1)_above_the_valence_band_eV": [1.42, 1.354, 1.283], "(-1/-2)_above_the_valence_band_eV": [1.413, 1.422, 1.427], "notes": ["At -1%, the two levels of the charge -1 are in reverse order, so it isn't stable at any Fermi level there."]}}, "run_times": ["HSE06 relaxation and search for lower states of the perfect supercell, in the DFT code (170 atoms): 29 s on one H200.", "HSE06 relaxation and search for lower states, in the DFT code, 3 runs (170 atoms): 30 to 40 s each on one H200.", "HSE06 relaxations and searches for lower states under strain of the perfect supercell, in the DFT code, 2 runs (170 atoms): 53 to 57 s each on one H200.", "HSE06 relaxations and searches for lower states under strain of the perfect supercell, in the DFT code (170 atoms): 91 s on one H100.", "HSE06 relaxations and searches for lower states under strain, in the DFT code, 3 runs (170 atoms): 196 to 269 s each on one H200.", "DD-r²SCAN relaxation and search for lower states of the perfect supercell, in the DFT code (170 atoms): 42 s on one H200.", "DD-r²SCAN relaxation and search for lower states, in the DFT code (170 atoms): 43 s on one H200.", "DD-r²SCAN relaxation and search for lower states, in the DFT code, 2 runs (170 atoms): 42 to 69 s each on one H100.", "r²SCAN relaxation and search for lower states of the perfect supercell, in the DFT code (170 atoms): 139 s on 8 vCPUs (AMD EPYC).", "r²SCAN relaxation and search for lower states, in the DFT code, 3 runs (170 atoms): 177 to 844 s each on 8 vCPUs (AMD EPYC).", "HSEsol relaxation and search for lower states of the perfect supercell, in the DFT code (170 atoms): 41 s on one H100.", "HSEsol relaxation and search for lower states, in the DFT code (170 atoms): 46 s on one H100.", "HSEsol relaxation and search for lower states, in the DFT code, 2 runs (170 atoms): 39 to 67 s each on one H200."]}